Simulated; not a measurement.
{"title": "O dissolved in Cu, between its sites and at its vacancies", "series": ["Light impurities in Cu, at vacancies", "Light impurities in Cu, between the sites", "O in elemental metals, at vacancies", "O in elemental metals, between the sites"], "method": "Plane-wave PAW DFT in VASP 6.6.1, in a neutral periodic cell of the ideal crystal, of fixed size, with no spin–orbit coupling. The supercells have no spin, though PBEsol tested the guest's main structures for a moment. The learned potentials PET-MAD-S 1.6 and PET-OMat-S 1.0 proposed structures and shaped the optimiser's steps, and give none of the values. r²SCAN relaxed them with quicker settings: a coarse 2×2×2 k-mesh, a smearing of 0.2 eV, a cutoff of 400 eV, and softer PAW datasets, some with fewer semicore shells. Those also gave the guest's force constants, by central differences with the host held still. Its final energies are single points at 500 eV, with the recommended or harder datasets, on a 6×6×6 mesh in the coarse mesh's density (Harris's energy), extrapolated from a smearing of 0.1 eV to none. For those each structure was given any symmetry that it had within 0.1 Å, and stretched to those datasets' lattice, which was relaxed at 800 eV. r²SCAN+rVV10, PBEsol and RPBE gave single points at those structures on the coarse mesh, stretched to each one's own lattice (for r²SCAN+rVV10 only to first order, by the pressure), and take r²SCAN's correction for the mesh and its force constants. Each relaxed its own gases and elements.", "search": "Each potential relaxed the guest from starts all over the crystal and within 2.8 Å of each vacancy, and shook the lowest forms. r²SCAN screened the unlike low ones by single points, and relaxed the likeliest. A lower form can be missed, and the guest meets no other defect or guest. Twenty random cases were searched again, harder and from another seed but with the same potentials. They gave no lower interstitial, and one trap that was 0.04 eV lower. ", "definitions": "A solution energy is that of putting one guest atom in the crystal, in the lowest form found, and is positive where that costs energy. It's static unless it has the zero-point energies, of the guest and the gas alone. At a vacancy the guest may take the empty site or lie beside it, and the removed atom joins the host. A binding energy is that gained when an interstitial guest meets a vacancy that is already there. A solubility is the guests per host atom in equilibrium with 1 bar of each named gas, for an ideal gas and guests that don't meet. Above about −2 it only says how far the guest's activity must fall for the solution to be dilute, and any compound that the guest forms with the host would cap it. Values at a temperature count the guest's own harmonic vibrations and its equivalent places, but not the host's vibrations, expansion, melting or changes of phase, which can be worth a decade or two. A relaxation volume is the defect's swelling of the crystal at a fixed shape: the rise in the cell's pressure times its volume, over the bulk modulus for an even scaling of the perfect crystal. A free crystal's can differ much where the crystal is anisotropic or its atoms shift under pressure, and a small one even in sign. The strain energy is roughly what the even swelling would release, and hasn't been taken off.", "known_errors": "The main method was set against measurements of B, C, N or O in metals, few of which are the metals of chips: 4 heats of solution were off by 35% on average (0.32 eV, at worst 0.76, and 1 too high), and their changes between hosts by 29%, with the right sign in 3 of the 3 large ones; 3 heats of solution under −2 eV were off by 3% on average (0.18 eV, at worst 0.25, and 2 too high), and their changes between hosts by 15%, with the right sign in 2 of the 2 large ones; 3 solubilities were off by 1.6 decades on average (at worst 1.6, and 1 too high). That missed our marks for the heats of solution. Any other quantity here is unchecked. In tests, a still finer mesh moved solution and binding energies by up to 0.07 eV (6%) in eight cases, harder datasets at 600 eV by up to 0.04 eV (1%) in six, and a self-consistent density moved five solution energies by up to 0.03 eV (1%). Seventeen metals' vacancies were within 3% of a second program's. The fine mesh's own correction can be 0.6 eV (20 to 60%), so the other methods, which borrow it, aren't wholly independent. The cell's size wasn't tested. Relaxation volumes come from the coarse mesh, and were up to 12% off for five interstitials, and probably about 20% for copper's vacancy, though one doubtful test gave 50%.", "host": {"name": "Cu", "structure": "face-centred cubic", "space_group": "Fm-3m (225)", "r²SCAN lattice constants, Å": [3.574, 3.574, 3.574], "r²SCAN bulk modulus, under a uniform stretch with no relaxation, GPa": 162, "supercell": "108 sites, about 11 Å or more from their images"}, "forms": {"as an interstitial": {"solution energy, eV": {"from O₂ gas": {"static": {"r²SCAN": 0.07, "r²SCAN+rVV10": 0.05, "PBEsol": 0.24, "RPBE": 0.46}, "with zero-point energies": {"r²SCAN": 0.09, "r²SCAN+rVV10": 0.07, "PBEsol": 0.27, "RPBE": 0.49}}, "from H₂O, leaving H₂": {"static": {"r²SCAN": 2.55, "r²SCAN+rVV10": 2.53, "PBEsol": 2.88, "RPBE": 2.82}, "with zero-point energies": {"r²SCAN": 2.33, "r²SCAN+rVV10": 2.31, "PBEsol": 2.66, "RPBE": 2.61}}}, "agreement": "r²SCAN, r²SCAN+rVV10, PBEsol and RPBE put the static solution energy from O₂ gas from 0.05 to 0.46 eV, a spread of 586% of r²SCAN's value.", "log₁₀ of the solubility in this form": {"under O₂": {"100 °C": {"r²SCAN": -5.7, "r²SCAN+rVV10": -5.5, "PBEsol": -8.1, "RPBE": -11.0}, "400 °C": {"r²SCAN": -5.2, "r²SCAN+rVV10": -5.1, "PBEsol": -6.6, "RPBE": -8.2}, "800 °C": {"r²SCAN": -4.9, "r²SCAN+rVV10": -4.8, "PBEsol": -5.8, "RPBE": -6.8}}, "under H₂O and H₂": {"100 °C": {"r²SCAN": -34.0, "r²SCAN+rVV10": -33.8, "PBEsol": -38.5, "RPBE": -37.8}, "400 °C": {"r²SCAN": -19.7, "r²SCAN+rVV10": -19.6, "PBEsol": -22.2, "RPBE": -21.8}, "800 °C": {"r²SCAN": -13.0, "r²SCAN+rVV10": -12.9, "PBEsol": -14.5, "RPBE": -14.3}}}, "r²SCAN's lowest form": {"form": "The guest lies 1.79 Å from the nearest site, which is one of Cu.", "guest's nearest atoms' distances, Å": {"Cu": [1.97, 1.97, 1.97, 1.97, 1.97, 1.97]}, "guest's Bader charge, e": -1.13, "guest's Bader volume, Å³": 8.2, "quanta of the guest's vibrations, meV": [51, 51, 51], "relaxation volume, Å³": 11.5, "strain energy of the fixed cell, eV": 0.05, "atoms around the guest (x y z from it, Å)": "Cu 0.00 -1.97 0.00; Cu -1.97 0.00 0.00; Cu 0.00 0.00 -1.97; Cu 0.00 0.00 1.97; Cu 1.97 0.00 0.00; Cu 0.00 1.97 0.00; Cu -1.81 -1.81 -1.81; Cu -1.81 -1.81 1.81; Cu 1.81 -1.81 -1.81; Cu 1.81 -1.81 1.81; Cu -1.81 1.81 -1.81; Cu -1.81 1.81 1.81; Cu 1.81 1.81 -1.81; Cu 1.81 1.81 1.81"}}, "at a vacancy": {"lone vacancy's formation energy, eV": {"r²SCAN": 1.16, "r²SCAN+rVV10": 1.26, "PBEsol": 1.25, "RPBE": 0.95}, "solution energy, with the making of the vacancy, eV": {"from O₂ gas": {"static": {"r²SCAN": 0.33, "r²SCAN+rVV10": 0.31, "PBEsol": 0.5, "RPBE": 0.62}, "with zero-point energies": {"r²SCAN": 0.33, "r²SCAN+rVV10": 0.31, "PBEsol": 0.5, "RPBE": 0.63}}, "from H₂O, leaving H₂": {"static": {"r²SCAN": 2.81, "r²SCAN+rVV10": 2.8, "PBEsol": 3.13, "RPBE": 2.99}, "with zero-point energies": {"r²SCAN": 2.56, "r²SCAN+rVV10": 2.55, "PBEsol": 2.89, "RPBE": 2.75}}}, "binding energy, eV": {"static": {"r²SCAN": 0.9, "r²SCAN+rVV10": 0.99, "PBEsol": 0.99, "RPBE": 0.78}, "with zero-point energies": {"r²SCAN": 0.92, "r²SCAN+rVV10": 1.02, "PBEsol": 1.02, "RPBE": 0.81}}, "agreement": "r²SCAN, r²SCAN+rVV10, PBEsol and RPBE put the static binding energy from 0.78 to 0.99 eV, a spread of 23% of r²SCAN's value.", "log₁₀ of the vacancies per host atom that would trap half of the guests": {"100 °C": {"r²SCAN": -13.5, "r²SCAN+rVV10": -14.8, "PBEsol": -14.8, "RPBE": -11.9}, "400 °C": {"r²SCAN": -8.0, "r²SCAN+rVV10": -8.8, "PBEsol": -8.7, "RPBE": -7.2}, "800 °C": {"r²SCAN": -5.5, "r²SCAN+rVV10": -6.0, "PBEsol": -6.0, "RPBE": -5.0}}, "log₁₀ of the solubility in this form, with vacancies in equilibrium": {"under O₂": {"100 °C": {"r²SCAN": -7.9, "r²SCAN+rVV10": -7.7, "PBEsol": -10.2, "RPBE": -11.9}, "400 °C": {"r²SCAN": -5.8, "r²SCAN+rVV10": -5.7, "PBEsol": -7.1, "RPBE": -8.1}, "800 °C": {"r²SCAN": -4.8, "r²SCAN+rVV10": -4.8, "PBEsol": -5.6, "RPBE": -6.2}}, "under H₂O and H₂": {"100 °C": {"r²SCAN": -36.1, "r²SCAN+rVV10": -35.9, "PBEsol": -40.5, "RPBE": -38.7}, "400 °C": {"r²SCAN": -20.4, "r²SCAN+rVV10": -20.3, "PBEsol": -22.8, "RPBE": -21.8}, "800 °C": {"r²SCAN": -12.9, "r²SCAN+rVV10": -12.8, "PBEsol": -14.4, "RPBE": -13.8}}}, "in r²SCAN": {"form": "The guest lies 0.99 Å from the nearest site, which is one of Cu. Site with no atom of its own within 0.7 Å: Cu (1.0 Å from the guest).", "guest's nearest atoms' distances, Å": {"Cu": [2.01, 2.01, 2.01, 2.01]}, "guest's Bader charge, e": -1.03, "guest's Bader volume, Å³": 10.2, "quanta of the guest's vibrations, meV": [28, 38, 38], "relaxation volume, Å³": 1.4, "strain energy of the fixed cell, eV": 0.0, "atoms around the guest (x y z from it, Å)": "Cu -0.81 0.00 1.84; Cu -0.81 0.00 -1.84; Cu -0.81 1.84 0.00; Cu -0.81 -1.84 0.00; Cu -2.65 0.00 0.00; Cu 1.01 1.80 1.80; Cu 1.01 1.80 -1.80; Cu 1.01 -1.80 1.80; Cu 1.01 -1.80 -1.80; Cu 2.79 0.00 1.78; Cu 2.79 0.00 -1.78; Cu 2.79 1.78 0.00; Cu 2.79 -1.78 0.00"}}}, "run_times": ["a perfect crystal, relaxed in r²SCAN in VASP, 3 runs (1 atoms): 43 to 139 s each on 32 vCPUs (AMD EPYC).", "a perfect crystal, relaxed in PBEsol in VASP, 2 runs (1 atoms): 47 to 59 s each on 32 vCPUs (AMD EPYC).", "a perfect crystal, relaxed in RPBE in VASP, 2 runs (1 atoms): 54 to 70 s each on 32 vCPUs (AMD EPYC, Intel Xeon).", "a perfect crystal, relaxed in r²SCAN+rVV10 in VASP, 2 runs (1 atoms): 77 to 83 s each on 32 vCPUs (Intel Xeon).", "a reference gas, relaxed in r²SCAN in VASP, with its vibrations, 3 runs (2 to 3 atoms): 197 to 478 s each on 16 vCPUs (AMD EPYC).", "a reference gas, relaxed in PBEsol in VASP, with its vibrations, 3 runs (2 to 3 atoms): 195 to 297 s each on 16 vCPUs (AMD EPYC, Intel Xeon).", "a reference gas, relaxed in RPBE in VASP, with its vibrations, 3 runs (2 to 3 atoms): 90 to 297 s each on 16 vCPUs (AMD EPYC, Intel Xeon).", "a reference gas, relaxed in r²SCAN+rVV10 in VASP, with its vibrations, 3 runs (2 to 3 atoms): 550 to 1,077 s each on 16 vCPUs (AMD EPYC).", "single points in r²SCAN and r²SCAN+rVV10 in VASP, with Bader charges by critic2, and r²SCAN's levels on the fine mesh, 5 runs (107 to 109 atoms): 1,511 to 3,245 s each on 32 vCPUs (AMD EPYC, Intel Xeon).", "a PBEsol single point in VASP, on the coarse mesh, 5 runs (107 to 109 atoms): 503 to 873 s each on 16 vCPUs (AMD EPYC, Intel Xeon).", "a RPBE single point in VASP, on the coarse mesh, 5 runs (107 to 109 atoms): 582 to 832 s each on 16 vCPUs (AMD EPYC, Intel Xeon).", "a search for forms and paths with the learned potential PET-MAD-S 1.6, which only proposes structures (109 atoms): 629 s on 8 vCPUs (AMD EPYC).", "a search for forms and paths with the learned potential PET-OMat-S 1.0, which only proposes structures (109 atoms): 213 s on 8 vCPUs (AMD EPYC).", "the choice of the next runs, with any further paths from the learned potential PET-MAD-S 1.6, 3 runs: 2 to 3 s each on 4 vCPUs (AMD EPYC).", "a r²SCAN single point in VASP, to screen a proposed structure, 8 runs (108 to 109 atoms): 417 to 779 s each on 16 vCPUs (AMD EPYC, Intel Xeon).", "a r²SCAN relaxation in VASP, with the guest's force constants, 4 runs (108 to 109 atoms): 2,701 to 8,166 s each on 32 vCPUs (AMD EPYC).", "a r²SCAN search for a saddle in VASP, with the guest's force constants and a descent to its ends (109 atoms): 3,922 s on 32 vCPUs (Intel Xeon).", "PBEsol single points in VASP, with and without spin, 3 runs (108 to 109 atoms): 1,308 to 1,614 s each on 16 vCPUs (AMD EPYC, Intel Xeon).", "a search for single sites' forms with the learned potential PET-MAD-S 1.6, which only proposes structures (107 atoms): 219 s on 4 vCPUs (AMD EPYC).", "a search for single sites' forms with the learned potential PET-OMat-S 1.0, which only proposes structures (107 atoms): 109 s on 4 vCPUs (AMD EPYC).", "a r²SCAN relaxation in VASP (107 atoms): 879 s on 32 vCPUs (AMD EPYC).", "a search for the guest's forms at a vacancy with the learned potential PET-MAD-S 1.6, which only proposes structures (108 atoms): 205 s on 8 vCPUs (AMD EPYC).", "a search for the guest's forms at a vacancy with the learned potential PET-OMat-S 1.0, which only proposes structures (108 atoms): 73 s on 8 vCPUs (AMD EPYC)."]}